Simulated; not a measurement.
{"formula": "AlZr4S8", "space_group": "F-43m", "property": "magnetic ground state among collinear orders", "method": {"name": "r²SCAN", "program": "dft", "known_error": "On metals with no moment on V to Ni or in an f shell in our tests, it told rightly whether a magnet has a net moment or is an antiferromagnet in 4 of 7, gave moments to 7 of 18 that have no magnetic order, and made weak magnets' moments several times too large. Its competing phases and elements may have used any of our builds. Put on one zero, their energies agreed within 0.13 meV per atom in nine of ten, but about one magnetic run in fifty ended in another state."}, "notes": ["The moments are spins alone, and a site's is that within a sphere whose radius is about 0.4 of its atom's shortest bond."], "caution": "Some of these results are doubtful; see the notes after them.", "structure": {"cell": {"a": 10.411}, "sites": [["Al", "4a", 0, 0, 0], ["Zr", "16e", 0.3844, 0.3844, 0.3844], ["S", "16e", 0.1267, 0.1267, 0.1267], ["S", "16e", 0.6261, 0.6261, 0.6261]], "relaxed_in": "r²SCAN", "starting_structure": "a guess, made by putting other elements into a structure that a learned potential had relaxed, and scaling its cell"}, "values": {"magnetic_order": "antiferromagnetic", "kind_of_order_is_decided_in_this_method": false, "net_moment_μB_per_formula_unit": 0.0, "site_moments_μB": {"Zr": [0.15, -0.15]}, "list_of_orders": [{"order": "the ground state's order (spins opposed in 2/3 of the Zr–Zr pairs at 3.95 Å)", "energy_meV_per_magnetic_atom": -5.7}, {"order": "no moments", "energy_meV_per_magnetic_atom": 0}]}, "ground_state": {"method": "r²SCAN", "program": "dft", "energy_above_hull_meV_per_atom": 42}, "notes_on_the_results": {"notes": ["By their coarse meshes of k-points, the list's energies can be several meV off.", "The magnetic order is undecided, since the lowest states are too close to rank with confidence. The values are for one of them. Spins are parallel out to 3.41 Å, and opposed in 2/3 of the Zr–Zr pairs at 3.96 Å. The spins form (100) layers 2.4 to 2.8 Å apart, two up and two down. Only some starts reach its moments, and DFT often gives such a metal moments that the real one lacks, so this one's may not be real.", "This is the lowest state found from eight collinear starts. The list's distances and energies, per Zr, are from rougher runs with fewer k-points, on the structure relaxed from parallel spins. With the two compared states relaxed and with the full k-points, this state lies 3.7 meV per Zr below the state without moments."]}}